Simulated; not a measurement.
{"formula": "Sr4IrGe", "space_group": "C2/c", "property": "Bader charges", "method": {"name": "r²SCAN, with Bader's analysis of the density", "program": "our DFT code", "known_error": "In our tests on over 100 crystals, our DFT code's and VASP's mean charges of an element differed by 0.01 e in the median, and by about 0.3 e at most, in perchlorates, where our DFT code's match a calculation with all the electrons."}, "notes": ["A Bader charge is not an oxidation state: in a salt it's usually smaller, and in an alloy it also counts how the atoms share the space.", "Our own script averages the atoms' charges, and gives any maximum of the density on a bond between two like atoms of a non-metal or metalloid to those atoms.", "Electrons between the atoms, as in an electride, count as an atom's unless the density has a maximum there.", "The values leave out spin–orbit coupling."], "caution": "The crystal's structure or ground state is in some doubt; see the notes after the results.", "values": {"mean_charges_e": {"Sr": 1.14, "Ir": -2.15, "Ge": -2.43}, "mean_basin_volumes_Å3": {"Sr": 25.9, "Ir": 41.3, "Ge": 56.7}}, "structure": {"cell": {"a": 9.747, "b": 14.244, "c": 6.842, "beta": 121.89}, "sites": [["Sr", "8f", 0.1203, 0.1724, 0.0835], ["Sr", "8f", 0.2076, 0.4414, 0.2799], ["Ir", "4e", 0, 0.0013, 0.25], ["Ge", "4e", 0, 0.6366, 0.25]], "relaxed_in": "r²SCAN", "starting_structure": "a guess, made by putting other elements into a known structure and scaling its cell"}, "ground_state": {"method": "r²SCAN", "program": "our DFT code", "energy_above_hull_meV_per_atom": 86, "magnetic_order": "ferromagnetic", "kind_of_order_is_decided_in_this_method": false}, "notes_on_the_results": {"notes": ["The remaining notes are on the crystal's structure and ground state.", "The magnetic order is undecided, since a rougher run with opposed spins, which are slight within the atomic spheres, ended near or below parallel spins and wasn't followed up. DFT often gives a metal weak moments that the real one lacks, so this one's may not be real."]}, "run_times": {"this_property": ["Our DFT code, r²SCAN single point with Bader charges (12 atoms, 240 k-points, spin-polarised): 80 s on 16 vCPUs (AMD EPYC)."]}}